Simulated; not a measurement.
{"formula": "K3NaHf2O6", "space_group": "C2/m", "property": "orbital make-up of the electronic states", "method": {"name": "r²SCAN, with Löwdin's projections of the states", "program": "our DFT code", "known_error": "In our tests on 61 crystals, our DFT code and VASP agreed within 0.05 eV on a centre and 1 point on a share nine times in ten, but another choice of orbitals often changes a share by 10 to 60% of itself, and typically moves a centre by 0.1 eV, or by 0.3 for an early metal's d and 0.7 for a metal's p."}, "notes": ["Our DFT code projects the states on free atoms' orbitals, made orthogonal by Löwdin's method, and our own script averages over energy, so counts and shares are approximate.", "A shell's centre is the mean energy of the middle 80% of its filled states, over all its element's atoms, and its marks are the means around their 10% and 90% points. Its count includes its share of the bonds, so a formally empty shell has one too.", "What a shell has below the lowest energy that is counted, as in the 2s bands of N, O and F, is left out, so its count can be short.", "Energies are from the valence-band top, and states are counted down to −12 eV, or −17 for K 3p. A shell may have gaps between its marks, so its centre is a mean and needn't be a level. Weight in a distant band can pull a mark far out, and the centre too.", "The shares of the highest filled and the lowest empty state are means over any states that are degenerate with them. Those within 0.3 eV can differ, since a flatter band nearby can outweigh that state.", "The rest of the states lies in shells that aren't named, such as most elements' outer s, or in no orbital, as between the atoms. Most metals' empty p shells aren't projected on, so their neighbours' counts and shares take in part of that weight.", "These states are calculated without spin–orbit coupling, which would split Hf 5d.", "The remaining notes are on the crystal's structure and ground state.", "The gap in r²SCAN is typically 20 to 30% too narrow, by our tests."], "structure": {"cell": {"a": 5.687, "b": 9.85, "c": 6.431, "beta": 107.1}, "sites": [["K", "2a", 0, 0, 0], ["K", "4g", 0, 0.3439, 0], ["Na", "2d", 0, 0.5, 0.5], ["Hf", "4h", 0, 0.1671, 0.5], ["O", "4i", 0.1871, 0, 0.6826], ["O", "8j", 0.2493, 0.1884, 0.3136]], "relaxed_in": "r²SCAN", "starting_structure": "a guess, made by putting other elements into another crystal's structure, and relaxing or resizing it with learned potentials"}, "values": {"filled_shells": {"K 3p": {"electrons_per_atom": 6.0, "centre_eV": -12.14, "lower_mark_eV": -12.8, "upper_mark_eV": -11.9}, "Hf 5d": {"electrons_per_atom": 1.7, "centre_eV": -2.35, "lower_mark_eV": -3.0, "upper_mark_eV": -1.1}, "O 2p": {"electrons_per_atom": 5.1, "centre_eV": -1.36, "lower_mark_eV": -2.8, "upper_mark_eV": -0.2}}, "shares_within_0.3_eV_of_the_valence_band_top_percent": {"O 2p": 96, "the rest": 4}, "shares_within_0.3_eV_of_the_conduction_band_bottom_percent": {"Hf 5d": 50, "O 2p": 11, "the rest": 39}, "shares_of_the_highest_filled_state_percent": {"O 2p": 97, "the rest": 3}, "shares_of_the_lowest_empty_state_percent": {"Hf 5d": 51, "O 2p": 11, "the rest": 39}}, "ground_state": {"method": "r²SCAN", "program": "our DFT code", "energy_above_hull_meV_per_atom": 0, "magnetic_order": "none"}, "notes_on_the_results": {"notes": ["The highest energy at which K 3p holds most of the states is −11.71 eV, and the next band begins 2.05 eV above that."]}, "run_times": {"this_property": ["Our DFT code, r²SCAN single point with density of states (12 atoms, 144 k-points, 1,296-point k-mesh for the density of states): 20 s on 16 vCPUs (AMD EPYC)."]}}